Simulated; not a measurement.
{"material": "Fm-3m Pd(111) on Cmc2₁ Y₃GaO₆(110)", "family": "metals on semiconductors and insulators", "design": {"substrate": "Y3GaO6", "film": "Pd", "fit": 1}, "method": "One abrupt interface between two stoichiometric slabs in vacuum, at 0 K, with the film strained to the substrate. Indices are on the axes of each space group's standard setting. Each crystal was relaxed beforehand in r²SCAN+rVV10 in VASP. The learned potential PET-MAD ranked its faces and endings, and with D3 chose the arrangement, and but for magnetic metals and some other magnets set the film's thinning and inner displacements and each slab's far face, which DFT holds as they are. r²SCAN+rVV10 in our DFT code (PAW, 480 eV, dipole correction) relaxed up to 6 Å on each side of the interface, and the same atoms of each slab alone, for up to three pairs of endings. The values are those of the pair with the highest work of separation less the cost of its two cuts, which is the potential's less what the bare slabs gain in DFT. Band edges are those of the unstrained bulk crystals in HSE06, plus any spin–orbit shift from r²SCAN in VASP, lined up by the atoms' potentials in each slab's middle, and followed to the interface along any field there.", "check_against_measurements": {"summary": "The barriers were compared with published measurements on 249 pairs, whatever face was measured and with a pair's two barriers related by its measured gap, and were 0.45 eV off for electrons and 0.53 for holes (root mean square), with the largest misses on wide gaps. Their differences between two substrates under one metal beat predicting none, though for electrons only narrowly without the gaps of over 5 eV, but those between two metals on one substrate didn't: they were 0.44 eV off against 0.38, though 70% of those measured at 0.2 eV or more had the right sign. The works were compared with those of 62 pairs, mostly from liquid drops on ceramics or glass and then raised by 28% (the median by which the solid metals' calculated surface energies exceed their liquids' measured surface tensions), and were 0.76 J/m² too high on average, most of all on nitrides, SiC and diamond, and their differences were worse than predicting none (1.04 against 0.54 J/m²). The dipole is unchecked. Where two metals' barriers were calculated to differ by 0.65 eV or more, the measured difference was typically a third of that, so a ranking of metals is the calculation's, and may not hold in real contacts. The 25 electron barriers that were calculated at 0.6 eV or less, with 1.5 eV or more for holes, were 0.5 eV too low on average. About a fifth of the library was added after this comparison: most of its magnets, ordered alloys and semimetals, every crystal of over 24 atoms, and those with Pr, Nd or a noble gas. Eleven electron barriers with those metals, seven of them Cr's, were then 0.77 eV off, or 0.43 without Cr on BN, which was 2.2 eV too low. Three more were stopped unfinished.", "properties": {"electron barrier": {"bar": "missed, with an error in a change of substrate of 0.63 eV, against a bar of 0.40 and 1.31 for predicting no change", "least_change_taken_as_resolved": "0.65 eV"}, "hole barrier": {"bar": "missed, with an error in a change of substrate of 0.80 eV, against a bar of 0.40 and 1.71 for predicting no change", "least_change_taken_as_resolved": "0.8 eV"}}, "failed": {"a barrier's change between two metals on one substrate": "an error of 0.44 eV, against a bar of 0.40 and 0.38 for predicting no change", "work of separation": "an error in a change of 1.04 J/m², against a bar of 0.45 and 0.54 for predicting no change"}}, "known_limit": "Against measurements of liquid metals on crystals with a gap, this method's works of separation did worse than predicting no change. They are those of ideal, clean faces, and can be many times the measured ones, above all on diamond, SiC and nitrides.", "warnings": ["Nothing tests how far the two crystals would react in time, or whether this interface could be grown. Other faces, endings or oxygen contents can give very different values."], "substrate": {"formula": "Y3GaO6", "space_group": "Cmc2_1", "lattice_lengths_A": [8.82, 11.061, 5.396], "face": "(110)", "cells_in_the_ending": 1, "outer_planes_before_relaxing": "O, YO at 0.4 Å, GaO at 1.1 Å, YO at 1.9 Å", "on_the_relaxed_bare_face": "each element's outermost atom lies at a depth of 0.0 Å for O, 0.3 Å for Y and 0.7 Å for Ga", "hse06_gap_eV": 5.43, "r2scan_rvv10_gap_without_spin_orbit_coupling_eV": 4.34, "spin_orbit_coupling_included": true, "bare_ionisation_energy_eV": 6.37, "bare_electron_affinity_eV": 0.93}, "film": {"formula": "Pd", "space_group": "Fm-3m", "lattice_lengths_A": [3.897, 3.897, 3.897], "face": "(111)", "cells_in_the_ending": 1, "outer_planes_before_relaxing": "Pd, Pd at 2.3 Å", "note": "The lattice lengths are the unstrained crystal's, and the bare levels the strained film's.", "bare_work_function_eV": 5.38}, "fit": "12 cells of Pd(111) on 2 of Y₃GaO₆(110), with [10-1] along [001], in 76.3 Å² and 192 atoms; the film is strained by −1.2% and −2.1% in the plane and +1.8% along its normal", "values": {"electron_barrier_eV": 2.76, "hole_barrier_eV": 2.68, "work_of_separation_J_per_m2": 1.18, "shortest_distance_across_A": 2.14, "interface_dipole_eV": 1.69}, "standard_errors": {}, "definitions": {"electron_barrier_eV": "The substrate's conduction edge less the Fermi level.", "hole_barrier_eV": "The Fermi level less the substrate's valence edge.", "work_of_separation_J_per_m2": "The energy to part the interface into two relaxed slabs, with the film still strained.", "shortest_distance_across_A": "The shortest distance between an atom of the substrate and one of the film.", "interface_dipole_eV": "How far joining raises the film's levels against the substrate's, from where a common vacuum level puts them."}, "search": ["the learned potential PET-MAD, with D3's dispersion, relaxed 32 placings, and has a work of separation of 1.32 J/m² for this one", "Y₃GaO₆ ends, before relaxing and in one cell of its face, in O, YO at 0.4 Å, GaO at 1.1 Å, YO at 1.9 Å"], "other_endings": [], "bonding": "shortest distance across 2.14 Å (Pd–O, the film's atom first); contacts within 1.17 times their covalent radii and 0.7 Å of both atoms' shortest: Pd–O 5.2 per nm² at 2.14–2.30 Å, Pd–Y 6.6 per nm² at 2.66–3.77 Å", "structure": {"cell_A": [[5.396, 0.0, 0.0], [0.0, 14.147, 0.0], [0.0, 0.0, 48.0]], "symbols": "O Y O Ga O Y O O Y O O Y O O Y O Ga O Y O O Y O Ga O Y O O Y O O Y O O Y O Ga O Y O O Y O Ga O Y O O Y O O Y O O Y O Ga O Y O O Y O Ga O Y O O Y O O Y O O Y O Ga O Y O O Y O Ga O Y O O Y O O Y O O Y O Ga O Y O O Y O Ga O Y O O Y O O Y O O Y O Ga O Y O Pd Pd Pd Pd Pd Pd Pd Pd Pd Pd Pd Pd Pd Pd Pd Pd Pd Pd Pd Pd Pd Pd Pd Pd Pd Pd Pd Pd Pd Pd Pd Pd Pd Pd Pd Pd Pd Pd Pd Pd Pd Pd Pd Pd Pd Pd Pd Pd Pd Pd Pd Pd Pd Pd Pd Pd Pd Pd Pd Pd Pd Pd Pd Pd Pd Pd Pd Pd Pd Pd Pd Pd", "substrate_atoms": 120, "positions_from_the_learned_potential_A": [[1.51, 6.77, 7.37], [2.26, 4.75, 7.65], [1.37, 2.82, 7.61], [2.21, 1.25, 8.1], [3.99, 1.38, 8.43], [5.18, 6.66, 9.03], [3.93, 4.74, 8.91], [1.18, 4.93, 9.47], [5.35, 3.0, 9.56], [1.27, 1.09, 9.79], [3.99, 6.8, 10.92], [2.69, 4.8, 11.09], [3.92, 2.92, 11.3], [1.21, 3.19, 11.6], [2.44, 1.34, 11.7], [1.4, 6.39, 12.31], [4.98, 6.58, 12.47], [4.01, 5.1, 13.08], [5.15, 3.15, 13.2], [4.2, 0.84, 13.54], [1.5, 1.51, 14.08], [2.45, 6.28, 14.41], [1.31, 4.33, 14.54], [2.28, 2.85, 15.14], [4.1, 3.04, 15.29], [5.15, 1.02, 15.86], [3.92, 6.24, 16.03], [1.22, 6.53, 16.26], [0.0, 4.61, 16.55], [1.31, 2.59, 16.72], [4.01, 1.34, 17.79], [2.7, 6.38, 17.96], [3.92, 4.47, 18.24], [1.22, 4.76, 18.48], [2.45, 2.9, 18.65], [1.4, 0.88, 19.22], [4.98, 1.08, 19.37], [4.01, 6.67, 19.97], [5.15, 4.72, 20.1], [4.2, 2.41, 20.43], [1.5, 3.09, 20.97], [2.45, 0.78, 21.31], [1.31, 5.9, 21.43], [2.28, 4.42, 22.01], [4.09, 4.6, 22.2], [5.14, 2.59, 22.81], [3.91, 0.74, 22.92], [1.23, 1.01, 23.2], [5.38, 6.2, 23.42], [1.3, 4.18, 23.57], [4.01, 2.85, 24.75], [2.67, 0.93, 24.93], [3.86, 6.08, 25.04], [1.19, 6.28, 25.48], [2.45, 4.39, 25.47], [1.34, 2.53, 26.07], [4.96, 2.68, 26.4], [4.1, 1.16, 26.98], [5.0, 6.27, 26.9], [4.11, 4.2, 27.12], [1.51, 13.84, 7.37], [2.26, 11.82, 7.65], [1.37, 9.89, 7.61], [2.21, 8.33, 8.1], [3.99, 8.45, 8.43], [5.18, 13.74, 9.03], [3.93, 11.81, 8.91], [1.18, 12.0, 9.47], [5.35, 10.07, 9.56], [1.27, 8.16, 9.79], [3.99, 13.87, 10.92], [2.69, 11.88, 11.09], [3.92, 10.0, 11.3], [1.21, 10.26, 11.6], [2.44, 8.41, 11.7], [1.4, 13.47, 12.31], [4.98, 13.65, 12.47], [4.01, 12.17, 13.08], [5.15, 10.22, 13.2], [4.2, 7.91, 13.54], [1.5, 8.59, 14.08], [2.45, 13.35, 14.41], [1.31, 11.4, 14.54], [2.28, 9.92, 15.14], [4.1, 10.11, 15.29], [5.15, 8.1, 15.86], [3.92, 13.31, 16.03], [1.22, 13.6, 16.26], [0.0, 11.69, 16.55], [1.31, 9.66, 16.72], [4.01, 8.41, 17.79], [2.7, 13.46, 17.96], [3.92, 11.54, 18.24], [1.22, 11.84, 18.48], [2.45, 9.97, 18.65], [1.4, 7.96, 19.22], [4.98, 8.15, 19.37], [4.01, 13.74, 19.97], [5.15, 11.79, 20.1], [4.2, 9.49, 20.43], [1.5, 10.16, 20.97], [2.45, 7.85, 21.31], [1.31, 12.98, 21.43], [2.28, 11.5, 22.01], [4.1, 11.68, 22.2], [5.14, 9.67, 22.81], [3.91, 7.83, 22.91], [1.21, 8.08, 23.19], [0.01, 13.27, 23.44], [1.33, 11.25, 23.59], [4.01, 9.9, 24.75], [2.64, 7.99, 24.91], [3.9, 13.16, 25.07], [1.25, 13.35, 25.47], [2.51, 11.45, 25.49], [1.36, 9.58, 26.05], [4.99, 9.69, 26.38], [3.98, 8.22, 26.94], [5.08, 13.35, 26.91], [4.31, 11.26, 27.11], [2.02, 12.52, 40.63], [3.37, 11.73, 38.34], [4.72, 10.94, 36.07], [2.02, 12.49, 33.82], [3.35, 11.7, 31.53], [3.28, 13.3, 29.33], [3.37, 10.16, 40.63], [4.72, 9.37, 38.34], [0.67, 8.58, 36.07], [3.38, 10.13, 33.76], [4.73, 9.35, 31.45], [4.64, 10.95, 29.18], [4.72, 12.52, 40.63], [0.67, 11.73, 38.34], [2.02, 10.94, 36.07], [4.72, 12.48, 33.81], [0.66, 11.67, 31.55], [0.65, 13.3, 29.45], [0.67, 10.16, 40.63], [2.02, 9.37, 38.34], [3.37, 8.58, 36.07], [0.68, 10.13, 33.78], [2.06, 9.34, 31.43], [1.95, 10.96, 29.16], [2.02, 7.8, 40.63], [3.37, 7.01, 38.34], [4.72, 6.22, 36.07], [2.03, 7.8, 33.82], [3.36, 7.02, 31.6], [3.37, 8.55, 29.04], [3.37, 5.44, 40.63], [4.72, 4.66, 38.34], [0.67, 3.86, 36.07], [3.36, 5.41, 33.81], [4.73, 4.6, 31.59], [4.74, 6.23, 29.54], [4.72, 7.8, 40.63], [0.67, 7.01, 38.34], [2.02, 6.22, 36.07], [4.72, 7.79, 33.82], [0.71, 7.01, 31.61], [0.69, 8.57, 29.19], [0.67, 5.44, 40.63], [2.02, 4.66, 38.34], [3.37, 3.86, 36.07], [0.68, 5.42, 33.82], [2.04, 4.63, 31.46], [2.03, 6.24, 29.21], [2.02, 3.08, 40.63], [3.37, 2.3, 38.34], [4.72, 1.5, 36.07], [2.01, 3.06, 33.76], [3.34, 2.29, 31.45], [3.4, 3.92, 29.13], [3.37, 0.73, 40.63], [4.72, 14.09, 38.34], [0.67, 13.29, 36.07], [3.36, 0.72, 33.82], [4.67, 14.08, 31.6], [4.65, 1.5, 29.13], [4.72, 3.08, 40.63], [0.67, 2.3, 38.34], [2.02, 1.5, 36.07], [4.71, 3.05, 33.79], [0.63, 2.25, 31.44], [0.7, 3.89, 29.19], [0.67, 0.73, 40.63], [2.02, 14.09, 38.34], [3.37, 13.29, 36.07], [0.66, 0.72, 33.82], [2.0, 14.09, 31.61], [1.96, 1.5, 29.15]], "relaxed_positions_A": [[1.51, 6.77, 7.37], [2.26, 4.75, 7.65], [1.37, 2.82, 7.61], [2.21, 1.25, 8.1], [3.99, 1.38, 8.43], [5.18, 6.66, 9.03], [3.93, 4.74, 8.91], [1.18, 4.93, 9.47], [5.35, 3.0, 9.56], [1.27, 1.09, 9.79], [3.99, 6.8, 10.92], [2.69, 4.8, 11.09], [3.92, 2.92, 11.3], [1.21, 3.19, 11.6], [2.44, 1.34, 11.7], [1.4, 6.39, 12.31], [4.98, 6.58, 12.47], [4.01, 5.1, 13.08], [5.15, 3.15, 13.2], [4.2, 0.84, 13.54], [1.5, 1.51, 14.08], [2.45, 6.28, 14.41], [1.31, 4.33, 14.54], [2.28, 2.85, 15.14], [4.1, 3.04, 15.29], [5.15, 1.02, 15.86], [3.92, 6.24, 16.03], [1.22, 6.53, 16.26], [0.0, 4.61, 16.55], [1.31, 2.59, 16.72], [4.01, 1.34, 17.79], [2.7, 6.38, 17.96], [3.92, 4.47, 18.24], [1.22, 4.76, 18.48], [2.45, 2.9, 18.65], [1.4, 0.88, 19.22], [4.98, 1.08, 19.37], [4.01, 6.67, 19.97], [5.15, 4.72, 20.1], [4.2, 2.41, 20.43], [1.5, 3.09, 20.97], [2.45, 0.78, 21.31], [1.31, 5.9, 21.43], [2.28, 4.42, 22.01], [4.09, 4.61, 22.19], [5.14, 2.59, 22.79], [3.91, 0.74, 22.93], [1.22, 1.01, 23.19], [5.38, 6.19, 23.42], [1.3, 4.18, 23.57], [4.0, 2.86, 24.71], [2.66, 0.92, 24.91], [3.86, 6.08, 25.05], [1.19, 6.27, 25.47], [2.46, 4.38, 25.47], [1.34, 2.53, 26.04], [4.97, 2.69, 26.35], [4.11, 1.17, 26.95], [5.01, 6.27, 26.89], [4.14, 4.19, 27.11], [1.51, 13.84, 7.37], [2.26, 11.82, 7.65], [1.37, 9.89, 7.61], [2.21, 8.33, 8.1], [3.99, 8.45, 8.43], [5.18, 13.74, 9.03], [3.93, 11.81, 8.91], [1.18, 12.0, 9.47], [5.35, 10.07, 9.56], [1.27, 8.16, 9.79], [3.99, 13.87, 10.92], [2.69, 11.88, 11.09], [3.92, 10.0, 11.3], [1.21, 10.26, 11.6], [2.44, 8.41, 11.7], [1.4, 13.47, 12.31], [4.98, 13.65, 12.47], [4.01, 12.17, 13.08], [5.15, 10.22, 13.2], [4.2, 7.91, 13.54], [1.5, 8.59, 14.08], [2.45, 13.35, 14.41], [1.31, 11.4, 14.54], [2.28, 9.92, 15.14], [4.1, 10.11, 15.29], [5.15, 8.1, 15.86], [3.92, 13.31, 16.03], [1.22, 13.6, 16.26], [0.0, 11.69, 16.55], [1.31, 9.66, 16.72], [4.01, 8.41, 17.79], [2.7, 13.46, 17.96], [3.92, 11.54, 18.24], [1.22, 11.84, 18.48], [2.45, 9.97, 18.65], [1.4, 7.96, 19.22], [4.98, 8.15, 19.37], [4.01, 13.74, 19.97], [5.15, 11.79, 20.1], [4.2, 9.49, 20.43], [1.5, 10.16, 20.97], [2.45, 7.85, 21.31], [1.31, 12.98, 21.43], [2.28, 11.5, 22.02], [4.1, 11.68, 22.2], [5.14, 9.66, 22.79], [3.91, 7.82, 22.92], [1.21, 8.08, 23.18], [-0.0, 13.26, 23.43], [1.32, 11.25, 23.59], [4.0, 9.92, 24.72], [2.64, 7.98, 24.9], [3.88, 13.15, 25.07], [1.23, 13.35, 25.47], [2.49, 11.44, 25.49], [1.36, 9.56, 26.02], [4.98, 9.69, 26.34], [4.0, 8.22, 26.92], [5.06, 13.36, 26.89], [4.32, 11.25, 27.1], [2.03, 12.56, 40.67], [3.37, 11.77, 38.38], [4.72, 10.98, 36.11], [2.02, 12.52, 33.85], [3.36, 11.72, 31.56], [3.3, 13.29, 29.35], [3.38, 10.2, 40.67], [4.72, 9.41, 38.38], [0.67, 8.62, 36.11], [3.38, 10.16, 33.79], [4.73, 9.36, 31.47], [4.65, 10.94, 29.19], [4.72, 12.56, 40.67], [0.68, 11.77, 38.38], [2.02, 10.98, 36.11], [4.72, 12.51, 33.84], [0.66, 11.69, 31.57], [0.67, 13.29, 29.43], [0.68, 10.2, 40.67], [2.02, 9.41, 38.38], [3.37, 8.62, 36.11], [0.69, 10.15, 33.81], [2.05, 9.36, 31.45], [1.96, 10.94, 29.19], [2.03, 7.84, 40.67], [3.37, 7.05, 38.38], [4.72, 6.26, 36.11], [2.03, 7.82, 33.85], [3.36, 7.03, 31.61], [3.37, 8.55, 29.06], [3.38, 5.48, 40.67], [4.72, 4.7, 38.38], [0.67, 3.9, 36.11], [3.37, 5.44, 33.84], [4.74, 4.61, 31.61], [4.73, 6.22, 29.54], [4.72, 7.84, 40.67], [0.68, 7.05, 38.38], [2.02, 6.26, 36.11], [4.73, 7.81, 33.85], [0.71, 7.02, 31.62], [0.68, 8.56, 29.21], [0.68, 5.48, 40.67], [2.02, 4.7, 38.38], [3.37, 3.9, 36.11], [0.68, 5.44, 33.85], [2.04, 4.65, 31.49], [2.02, 6.23, 29.21], [2.03, 3.12, 40.67], [3.37, 2.34, 38.38], [4.72, 1.54, 36.11], [2.01, 3.09, 33.79], [3.34, 2.3, 31.47], [3.4, 3.9, 29.13], [3.38, 0.77, 40.67], [4.72, 14.13, 38.38], [0.67, 13.33, 36.11], [3.36, 0.74, 33.85], [4.69, 14.09, 31.6], [4.67, 1.48, 29.15], [4.72, 3.12, 40.67], [0.68, 2.34, 38.38], [2.02, 1.54, 36.11], [4.71, 3.07, 33.82], [0.64, 2.27, 31.48], [0.71, 3.88, 29.22], [0.68, 0.77, 40.67], [2.02, 14.13, 38.38], [3.37, 13.33, 36.11], [0.66, 0.74, 33.85], [2.01, 14.1, 31.63], [1.98, 1.5, 29.19]], "largest_force_eV_per_A": 0.022}, "run_times": ["structure search with the learned potential PET-MAD and D3 (192 atoms): 337 s on 16 vCPUs (AMD EPYC).", "r²SCAN+rVV10 potentials and edges of a bulk crystal in our DFT code (20 atoms): 9 s on 16 vCPUs (AMD EPYC).", "HSE06 band edges of a bulk crystal in our DFT code (20 atoms): 7 s on 60 vCPUs (AMD EPYC).", "r²SCAN+rVV10 relaxation of a slab in our DFT code, 3 runs (72 to 192 atoms): 148 to 1,785 s each on 16 vCPUs (Intel Xeon).", "r²SCAN+rVV10 single point of a slab in our DFT code, 3 runs (72 to 192 atoms): 113 to 1,040 s each on 16 vCPUs (Intel Xeon)."]}